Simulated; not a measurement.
{"material": "P-1 HfZrO₄(001) [baddeleyite (001)] on P4/nmm WO₃(001)", "family": "junctions of semiconductors and insulators", "design": {"substrate": "WO3", "film": "HfZrO4", "fit": 1}, "method": "One abrupt interface between two stoichiometric slabs in vacuum, at 0 K, with the film strained to the substrate. Indices are on the axes of each space group's standard setting. Each crystal was relaxed beforehand in r²SCAN+rVV10 in VASP. The learned potential PET-MAD ranked its faces and endings, and with D3 chose the arrangement, and but for magnetic metals and some other magnets set the film's thinning and inner displacements and each slab's far face, which DFT holds as they are. r²SCAN+rVV10 in our DFT code (PAW, 480 eV, dipole correction) relaxed up to 6 Å on each side of the interface, and the same atoms of each slab alone, for up to three pairs of endings. The values are those of the pair with the highest work of separation less the cost of its two cuts, which is the potential's less what the bare slabs gain in DFT. Band edges are those of the unstrained bulk crystals in HSE06, plus any spin–orbit shift from r²SCAN in VASP, lined up by the atoms' potentials in each slab's middle, and followed to the interface along any field there.", "check_against_measurements": {"summary": "The valence offsets were compared with published measurements on 103 pairs, whatever face was measured, and the conduction offsets on 40, many of them derived from measured gaps. They were 0.91 and 0.93 eV off (root mean square). Half of the valence offsets were within 0.38 eV, but 19 missed by over 1 eV, and the worst by 3.9 eV. Sorted afterwards, those with a face that is said to be made neutral by a partly filled plane, or with a warning of a field, did no better than predicting no change, and those with a gap of over 6 eV were about 1.2 eV off. The work and the dipole are unchecked. About a fifth of the library was added after this comparison: most of its magnets, ordered alloys and semimetals, every crystal of over 24 atoms, and those with Pr, Nd or a noble gas.", "properties": {"valence offset": {"bar": "missed, with a mean error in a change of 0.92 eV, against a bar of 0.35 and 1.76 for predicting no change", "least_change_taken_as_resolved": "0.95 eV"}, "conduction offset": {"bar": "missed, with a mean error in a change of 0.70 eV, against a bar of 0.35 and 1.42 for predicting no change", "least_change_taken_as_resolved": "0.95 eV"}}}, "warnings": ["HfZrO₄ is a small ordered cell, which stands for a crystal whose mixed atoms are usually disordered. Its gap and band edges may differ from a random one's by a few tenths of an eV.", "Nothing tests how far the two crystals would react in time, or whether this interface could be grown. Other faces, endings or oxygen contents can give very different values."], "caution": "Some of these results are doubtful; see the notes after them.", "substrate": {"formula": "WO3", "space_group": "P4/nmm", "lattice_lengths_A": [5.302, 5.302, 3.92], "face": "(001)", "cells_in_the_ending": 1, "outer_planes_before_relaxing": "O, WO₄ at 2.0 Å, W at 2.3 Å (the cut goes through a plane of O₂, and leaves it partly filled, with O)", "on_the_relaxed_bare_face": "each element's outermost atom lies at a depth of 0.0 Å for O and 1.7 Å for W", "hse06_gap_eV": 1.66, "r2scan_rvv10_gap_without_spin_orbit_coupling_eV": 0.94, "spin_orbit_coupling_included": true, "bare_ionisation_energy_eV": 8.55, "bare_electron_affinity_eV": 6.88}, "film": {"formula": "HfZrO4", "space_group": "P-1", "lattice_lengths_A": [5.118, 5.194, 5.295], "face": "(001)", "cells_in_the_ending": 1, "outer_planes_before_relaxing": "O, ZrO at 0.8 Å, HfO at 1.6 Å, O₂ at 2.5 Å (the cut goes through a plane of O₂, and leaves it partly filled, with O)", "on_the_relaxed_bare_face": "each element's outermost atom lies at a depth of 0.0 Å for O, 0.9 Å for Zr and 1.1 Å for Hf", "note": "The lattice lengths are the unstrained crystal's, and the bare levels the strained film's.", "hse06_gap_eV": 5.37, "r2scan_rvv10_gap_without_spin_orbit_coupling_eV": 4.29, "spin_orbit_coupling_included": true, "bare_ionisation_energy_eV": 8.26, "bare_electron_affinity_eV": 2.89}, "fit": "1 cell of HfZrO₄(001) on 1 of WO₃(001), with [010] along [100], in 28.1 Å² and 96 atoms; the film is strained by +3.6% and +2.1% in the plane and −2.6% along its normal", "values": {"valence_offset_eV": 1.13, "conduction_offset_eV": 4.84, "work_of_separation_J_per_m2": 1.52, "shortest_distance_across_A": 1.88, "interface_dipole_eV": 0.84, "alignment": "staggered (type II), with the lower conduction edge in WO₃ and the higher valence edge in HfZrO₄"}, "standard_errors": {"valence_offset_eV": 0.2, "conduction_offset_eV": 0.2, "interface_dipole_eV": 0.2}, "definitions": {"valence_offset_eV": "The film's valence edge less the substrate's.", "conduction_offset_eV": "The film's conduction edge less the substrate's.", "work_of_separation_J_per_m2": "The energy to part the interface into two relaxed slabs, with the film still strained.", "shortest_distance_across_A": "The shortest distance between an atom of the substrate and one of the film.", "interface_dipole_eV": "How far joining raises the film's levels against the substrate's, from where a common vacuum level puts them.", "standard_errors": "Rough allowances for tied endings, a field in a slab, charge in r²SCAN's bands or a semimetal's gap on the k-mesh. They aren't statistical, and leave out the method's own error."}, "search": ["the learned potential PET-MAD, with D3's dispersion, relaxed 32 placings of 2 pairs of endings, and has a work of separation of 0.87 J/m² for this one", "WO₃ ends, before relaxing and in one cell of its face, in O, WO₄ at 2.0 Å, W at 2.3 Å (the cut goes through a plane of O₂, and leaves it partly filled, with O)", "HfZrO₄ ends, before relaxing and in one cell of its face, in O, ZrO at 0.8 Å, HfO at 1.6 Å, O₂ at 2.5 Å (the cut goes through a plane of O₂, and leaves it partly filled, with O)", "HfZrO₄'s indices are on its ordered cell's axes, and its (001) is the (001) face of its parent baddeleyite"], "other_endings": ["in the same DFT with HfZrO₄ ending in O, HfO at 0.8 Å, ZrO at 1.5 Å, O₂ at 2.5 Å (the cut goes through a plane of O₂, and leaves it partly filled, with O), which ranks 0.06 J/m² behind: valence offset +1.28 eV, conduction offset +4.98 eV, dipole +1.04 eV and work of separation 1.48 J/m², with a bare ionisation energy of 8.31 eV for HfZrO₄ and O–W nearest across (its joined cell's furthest atom, of O, moved 1.10 Å; less sure, for a field in a slab and charge in r²SCAN's own bands)"], "bonding": "shortest distance across 1.88 Å (O–W, the film's atom first); contacts within 1.17 times their covalent radii and 0.7 Å of both atoms' shortest: O–W 3.6 per nm² at 1.88 Å, Zr–O 7.1 per nm² at 2.21–2.39 Å, Hf–O 3.6 per nm² at 2.31 Å", "structure": {"cell_A": [[5.302, 0.0, 0.0], [0.0, 5.302, 0.0], [0.0, 0.0, 57.6]], "symbols": "O W O O O O W O O W O O O O W O O W O O O O W O O W O O O O W O O W O O O O W O O W O O O O W O O O Zr Hf O O O O Hf Zr O O O O Zr Hf O O O O Hf Zr O O O O Zr Hf O O O O Hf Zr O O O O Zr Hf O O O O Hf Zr O O", "substrate_atoms": 48, "positions_from_the_learned_potential_A": [[5.3, 2.65, 6.59], [0.01, 2.65, 8.28], [3.95, 1.3, 8.55], [1.35, 1.3, 8.55], [1.35, 4.01, 8.54], [3.94, 4.0, 8.54], [2.66, 0.0, 8.97], [5.3, 2.66, 10.6], [2.65, 5.3, 10.68], [0.0, 2.65, 12.35], [3.98, 1.33, 12.61], [1.33, 1.33, 12.61], [1.33, 3.98, 12.61], [3.98, 3.98, 12.61], [2.65, 0.0, 12.87], [0.0, 2.65, 14.52], [2.65, 0.0, 14.62], [0.0, 2.65, 16.27], [3.98, 1.33, 16.53], [1.33, 1.33, 16.53], [1.33, 3.98, 16.53], [3.98, 3.98, 16.53], [2.65, 0.0, 16.79], [0.0, 2.65, 18.44], [2.65, 0.0, 18.54], [0.0, 2.65, 20.19], [3.98, 1.33, 20.45], [1.33, 1.33, 20.45], [1.33, 3.98, 20.45], [3.98, 3.98, 20.45], [2.65, 0.0, 20.71], [0.0, 2.65, 22.36], [2.65, 0.0, 22.46], [0.0, 2.65, 24.11], [3.98, 1.33, 24.37], [1.33, 1.33, 24.37], [1.33, 3.98, 24.37], [3.98, 3.98, 24.37], [2.65, 5.29, 24.69], [0.02, 2.77, 26.38], [2.65, 5.25, 26.45], [5.26, 2.65, 28.09], [4.02, 1.33, 28.32], [1.34, 1.37, 28.42], [1.31, 3.97, 28.58], [4.0, 3.96, 28.55], [2.6, 0.0, 28.68], [2.74, 0.18, 30.41], [2.35, 2.46, 51.01], [4.93, 0.09, 50.63], [3.63, 3.74, 50.14], [1.05, 1.27, 49.88], [2.26, 5.01, 49.47], [5.25, 2.91, 49.03], [2.7, 2.64, 48.48], [0.41, 0.61, 47.92], [1.53, 4.15, 47.61], [4.19, 1.82, 47.24], [3.05, 0.08, 46.95], [5.29, 3.46, 46.31], [2.53, 3.06, 46.0], [4.74, 1.16, 45.27], [3.68, 4.65, 45.07], [1.05, 2.34, 44.64], [2.08, 0.53, 44.44], [5.21, 3.93, 43.68], [2.61, 3.48, 43.5], [0.44, 1.59, 42.74], [1.47, 5.08, 42.54], [4.14, 2.76, 42.1], [3.08, 0.95, 41.9], [5.28, 4.39, 41.14], [2.53, 3.92, 40.95], [4.73, 2.05, 40.19], [3.67, 0.25, 39.99], [1.04, 3.23, 39.55], [2.07, 1.42, 39.35], [5.2, 4.82, 38.59], [2.6, 4.38, 38.41], [0.43, 2.48, 37.65], [1.46, 0.67, 37.45], [4.12, 3.66, 37.02], [3.07, 1.85, 36.82], [5.29, 5.26, 36.11], [2.52, 4.85, 35.82], [4.74, 2.95, 35.13], [3.62, 1.18, 34.85], [0.99, 4.16, 34.45], [2.09, 2.4, 34.2], [5.1, 0.37, 33.63], [2.56, 0.09, 33.18], [0.32, 3.37, 32.57], [1.52, 1.74, 32.21], [4.18, 4.65, 31.95], [2.97, 2.9, 31.53], [0.13, 0.68, 31.11]], "relaxed_positions_A": [[5.3, 2.65, 6.59], [0.01, 2.65, 8.28], [3.95, 1.3, 8.55], [1.35, 1.3, 8.55], [1.35, 4.01, 8.54], [3.94, 4.0, 8.54], [2.66, 0.0, 8.97], [5.3, 2.66, 10.6], [2.65, 5.3, 10.68], [0.0, 2.65, 12.35], [3.98, 1.33, 12.61], [1.33, 1.33, 12.61], [1.33, 3.98, 12.61], [3.98, 3.98, 12.61], [2.65, 0.0, 12.87], [0.0, 2.65, 14.52], [2.65, 0.0, 14.62], [0.0, 2.65, 16.27], [3.98, 1.33, 16.53], [1.33, 1.33, 16.53], [1.33, 3.98, 16.53], [3.98, 3.98, 16.53], [2.65, 0.0, 16.79], [0.0, 2.65, 18.44], [2.65, 0.0, 18.54], [0.0, 2.65, 20.19], [3.98, 1.33, 20.45], [1.33, 1.33, 20.45], [1.33, 3.98, 20.45], [3.98, 3.98, 20.45], [2.65, 0.0, 20.71], [0.0, 2.65, 22.36], [2.65, 0.0, 22.46], [0.0, 2.65, 24.11], [3.98, 1.33, 24.37], [1.33, 1.33, 24.37], [1.33, 3.98, 24.37], [3.98, 3.98, 24.37], [2.67, 5.27, 24.56], [-0.1, 2.96, 26.28], [2.74, 5.12, 26.33], [4.81, 2.75, 28.06], [3.35, 1.79, 27.79], [0.73, 1.02, 27.66], [1.34, 3.82, 28.39], [4.01, 4.37, 28.66], [2.12, 0.1, 28.17], [2.28, 0.76, 29.86], [2.22, 3.16, 49.9], [4.8, 0.8, 49.52], [3.49, 4.44, 49.03], [0.92, 1.98, 48.77], [2.13, 5.71, 48.36], [5.11, 3.61, 47.92], [2.56, 3.34, 47.37], [0.27, 1.31, 46.81], [1.4, 4.85, 46.51], [4.05, 2.52, 46.13], [2.92, 0.78, 45.84], [5.15, 4.16, 45.21], [2.39, 3.76, 44.89], [4.61, 1.86, 44.17], [3.55, 5.36, 43.96], [0.91, 3.04, 43.53], [1.94, 1.23, 43.33], [5.08, 4.63, 42.57], [2.48, 4.19, 42.39], [0.31, 2.29, 41.63], [1.34, 5.78, 41.43], [4.0, 3.47, 40.99], [2.94, 1.66, 40.79], [5.14, 5.09, 40.03], [2.39, 4.62, 39.84], [4.6, 2.76, 39.08], [3.54, 0.95, 38.88], [0.9, 3.93, 38.44], [1.93, 2.12, 38.24], [5.06, 5.53, 37.48], [2.47, 5.08, 37.3], [0.3, 3.18, 36.54], [1.33, 1.37, 36.34], [3.99, 4.36, 35.91], [2.93, 2.55, 35.71], [5.13, 5.99, 34.93], [2.37, 5.52, 34.79], [4.5, 3.7, 33.94], [3.52, 1.86, 33.78], [0.91, 4.82, 33.39], [1.76, 2.93, 33.31], [5.05, 1.09, 32.35], [2.48, 0.63, 32.29], [0.37, 4.1, 31.44], [1.31, 2.27, 31.31], [3.9, 5.02, 30.95], [3.0, 3.33, 31.06], [-0.11, 2.02, 29.74]], "largest_force_eV_per_A": 0.022}, "notes_on_the_results": {"warnings": ["The slab of WO₃ carries a field, by which its levels are put 0.16 eV lower at the interface than in its middle. The values are less sure for that.", "WO₃'s bare levels, and so the dipole, are those of its partly filled plane, and may be far from a real surface's. So may the line-up, where the crystals hardly bond.", "In the slab of HfZrO₄, the elements' potentials have shifted from the bulk's by amounts that differ by 0.28 eV, and their mean places its edges.", "HfZrO₄'s bare levels, and so the dipole, are those of its partly filled plane, and may be far from a real surface's. So may the line-up, where the crystals hardly bond.", "In r²SCAN's narrower gaps the two crystals' bands overlap, so charge that passes between them may make the offsets too small.", "The crystals have begun to react or mix, and the values include that. These atoms have lost at least half of their shortest bonds to their own crystal, and are bonded to the other: 1 O of HfZrO₄ (from Zr to W)."]}, "run_times": ["structure search with the learned potential PET-MAD and D3 (96 atoms): 247 s on 16 vCPUs (Intel Xeon).", "r²SCAN+rVV10 potentials and edges of a bulk crystal in our DFT code, 2 runs (8 to 12 atoms): 6 to 8 s each on 16 vCPUs (AMD EPYC, Intel Xeon).", "HSE06 band edges of a bulk crystal in our DFT code, 2 runs (8 to 12 atoms): 5 to 9 s each on 16 vCPUs (AMD EPYC).", "r²SCAN+rVV10 relaxation of a slab in our DFT code, 6 runs (48 to 96 atoms): 53 to 2,079 s each on 16 vCPUs (Intel Xeon).", "r²SCAN+rVV10 single point of a slab in our DFT code, 5 runs (48 to 96 atoms): 28 to 225 s each on 16 vCPUs (Intel Xeon)."]}